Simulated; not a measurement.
{"formula": "PaTa3O10", "space_group": "Fddd", "property": "orbital make-up of the electronic states", "method": {"name": "r²SCAN, with Löwdin's projections of the states", "program": "our DFT code", "known_error": "In our tests on 61 crystals, our DFT code and VASP agreed within 0.05 eV on a centre and 1 point on a share nine times in ten, but another choice of orbitals often changes a share by 10 to 60% of itself, and typically moves a centre by 0.1 eV, or by 0.3 for an early metal's d and 0.7 for a metal's p."}, "notes": ["Our DFT code projects the states on free atoms' orbitals, made orthogonal by Löwdin's method, and our own script averages over energy, so counts and shares are approximate.", "A shell's centre is the mean energy of the middle 80% of its filled states, over all its element's atoms, and its marks are the means around their 10% and 90% points. Its count includes its share of the bonds, so a formally empty shell has one too.", "What a shell has below the lowest energy that is counted, as in the 2s bands of N, O and F, is left out, so its count can be short.", "Energies are from the valence-band top, and states are counted down to −12 eV. A shell may have gaps between its marks, so its centre is a mean and needn't be a level. Weight in a distant band can pull a mark far out, and the centre too.", "In reality the 5f states of Pa are much changed by spin–orbit coupling and by correlation, which are left out, so their figures are only a rough guide.", "The shares of the highest filled and the lowest empty state are means over any states that are degenerate with them. Those within 0.3 eV can differ, since a flatter band nearby can outweigh that state.", "The rest of the states lies in shells that aren't named, such as most elements' outer s, or in no orbital, as between the atoms. Most metals' empty p shells aren't projected on, so their neighbours' counts and shares take in part of that weight.", "The d shell of Pa is wide enough to take in part of the neighbours' states, so its weight in the filled states can be too high.", "These states are calculated without spin–orbit coupling, which would split Ta 5d.", "The remaining notes are on the crystal's structure and ground state.", "Few compounds of Pa have been made, so a missing competing phase is likelier than usual.", "Where empty 5f levels set the gap, that in r²SCAN can be far narrower than a hybrid functional's, and we haven't tested it against measurement."], "values": {"filled_shells": {"Pa 6d": {"electrons_per_atom": 1.5, "centre_eV": -2.9, "lower_mark_eV": -4.7, "upper_mark_eV": -1.5}, "Pa 5f": {"electrons_per_atom": 1.6, "centre_eV": -1.48, "lower_mark_eV": -3.1, "upper_mark_eV": -0.5}, "Ta 5d": {"electrons_per_atom": 2.2, "centre_eV": -3.84, "lower_mark_eV": -5.4, "upper_mark_eV": -2.0}, "O 2p": {"electrons_per_atom": 4.8, "centre_eV": -2.42, "lower_mark_eV": -4.8, "upper_mark_eV": -0.7}}, "shares_within_0.3_eV_of_the_valence_band_top_percent": {"O 2p": 93, "Pa 5f": 4, "Ta 5d": 1, "the rest": 2}, "shares_within_0.3_eV_of_the_conduction_band_bottom_percent": {"Pa 5f": 70, "Ta 5d": 27, "O 2p": 3, "the rest": 1}, "shares_of_the_highest_filled_state_percent": {"O 2p": 99, "the rest": 1}, "shares_of_the_lowest_empty_state_percent": {"Ta 5d": 89, "Pa 5f": 8, "O 2p": 2}}, "structure": {"origin_choice": 2, "cell": {"a": 7.446, "b": 12.887, "c": 15.81}, "sites": [["Pa", "8a", 0.125, 0.125, 0.125], ["Ta", "8b", 0.125, 0.125, 0.625], ["Ta", "16g", 0.125, 0.125, 0.3834], ["O", "16f", 0.125, 0.3271, 0.125], ["O", "16g", 0.125, 0.125, 0.0033], ["O", "16g", 0.125, 0.125, 0.501], ["O", "32h", 0.0734, 0.274, 0.8765]], "relaxed_in": "r²SCAN", "starting_structure": "a guess, made by putting other elements into another crystal's structure, and relaxing or resizing it with learned potentials"}, "ground_state": {"method": "r²SCAN", "program": "our DFT code", "energy_above_hull_meV_per_atom": 0, "magnetic_order": "none"}, "run_times": {"this_property": ["Our DFT code, r²SCAN single point with density of states (28 atoms, 5×5×5 k-mesh, 10×10×10 k-mesh for the density of states): 2.9 min on 16 vCPUs (Intel Xeon)."]}}